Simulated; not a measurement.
{"formula": "K7NbP4", "space_group": "Pmn2_1", "property": "band gap", "method": {"name": "HSE06, without phonons or spin–orbit coupling, but for the values that name the coupling", "program": "dft", "known_error": "In our tests on 150 semiconductors to which it gave 1 to 4 eV, HSE06 missed the measured gap by 0.3 eV on average, and was up to about 1 eV too narrow in ionic ones."}, "notes": ["HSE06's band edges were sought on its k-mesh, at points where the ground state's bands lie at or near their edges, and where its own levels pointed to a narrower gap. So a place that symmetry doesn't fix is usually taken from those bands, and is only rough.", "Coordinates of k are in the reciprocal axes of the conventional cell."], "structure": {"cell": {"a": 9.914, "b": 8.924, "c": 8.06}, "sites": [["K", "2a", 0, 0.0413, 0], ["K", "2a", 0, 0.3434, 0.206], ["K", "2a", 0, 0.9097, 0.4717], ["K", "4b", 0.2089, 0.5354, 0.4921], ["K", "4b", 0.2141, 0.1669, 0.6624], ["Nb", "2a", 0, 0.6781, 0.8679], ["P", "2a", 0, 0.4162, 0.7902], ["P", "2a", 0, 0.6862, 0.1651], ["P", "4b", 0.2031, 0.8095, 0.7733]], "relaxed_in": "r²SCAN+rVV10", "starting_structure": "a guess, made by putting other elements into another crystal's structure, and relaxing or resizing it with learned potentials"}, "values": {"band_gap_eV": 2.12, "gap_type": "indirect, but nearly direct", "valence_top_at": "zone-boundary point k = (0, 0.5, 0)", "conduction_bottom_at": "near k = (0, 0.5, 0.33)", "least_direct_gap_eV": 2.13, "least_direct_gap_at": "near k = (0, 0.5, 0.33)", "band_gap_with_spin_orbit_eV": 2.11}, "ground_state": {"method": "r²SCAN+rVV10", "program": "dft", "energy_above_hull_meV_per_atom": 0, "band_gap_eV": 1.71, "magnetic_order": "none"}, "notes_on_the_results": {"notes": ["At their nearest, the two edges' k-points lie 0.26 Å⁻¹ apart.", "The gap with spin–orbit coupling is HSE06's, less the 0.01 eV that the coupling takes from the gap in r²SCAN on this structure."]}, "run_times": {"this_property": ["HSE06 single point with band energies (24 atoms, 3×3×3 k-mesh, bands at 8 k-points): 52 s on 32 vCPUs (Intel Xeon).", "r²SCAN single point (24 atoms, 3×3×3 k-mesh): 12 s on 4 vCPUs (AMD EPYC).", "r²SCAN single point (24 atoms, 54 k-points): 15 s on 16 vCPUs (Intel Xeon).", "r²SCAN single point with band energies, 3 runs (24 atoms, 3×3×3 k-mesh): from 13 s (bands at 10 k-points) to 37 s (bands at 48 k-points) on 16 vCPUs (Intel Xeon), summing to 73 s.", "r²SCAN+SOC single point with band energies (24 atoms, 3×3×3 k-mesh, with a search for the band edges over many further k-points): 3.5 min on 16 vCPUs (Intel Xeon).", "Together these used 1.8 vCPU-hours.", "Of these, the runs added for a study of the band edges with spin–orbit coupling (methods run: r²SCAN, r²SCAN+SOC) used 80 vCPU-minutes.", "A calculation may also rest on runs that weren't added for it."]}}